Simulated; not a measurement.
{"material": "Fm-3m Ni(100) on P4/nmm PrOCl(001)", "family": "metals on semiconductors and insulators", "design": {"substrate": "PrOCl", "film": "Ni", "fit": 1}, "method": "One abrupt interface between two stoichiometric slabs in vacuum, at 0 K, with the film strained to the substrate. Indices are on the axes of each space group's standard setting. Each crystal was relaxed beforehand in r²SCAN+rVV10 in VASP. The learned potential PET-MAD ranked its faces and endings, and with D3 chose the arrangement, and but for magnetic metals and some other magnets set the film's thinning and inner displacements and each slab's far face, which DFT holds as they are. r²SCAN+rVV10 in our DFT code (PAW, 480 eV, dipole correction) relaxed up to 6 Å on each side of the interface, and the same atoms of each slab alone, for up to three pairs of endings. The values are those of the pair with the highest work of separation less the cost of its two cuts, which is the potential's less what the bare slabs gain in DFT. Band edges are those of the unstrained bulk crystals in HSE06, plus any spin–orbit shift from r²SCAN in VASP, lined up by the atoms' potentials in each slab's middle, and followed to the interface along any field there.", "check_against_measurements": {"summary": "The barriers were compared with published measurements on 249 pairs, whatever face was measured and with a pair's two barriers related by its measured gap, and were 0.45 eV off for electrons and 0.53 for holes (root mean square), with the largest misses on wide gaps. Their differences between two substrates under one metal beat predicting none, though for electrons only narrowly without the gaps of over 5 eV, but those between two metals on one substrate didn't: they were 0.44 eV off against 0.38, though 70% of those measured at 0.2 eV or more had the right sign. The works were compared with those of 62 pairs, mostly from liquid drops on ceramics or glass and then raised by 28% (the median by which the solid metals' calculated surface energies exceed their liquids' measured surface tensions), and were 0.76 J/m² too high on average, most of all on nitrides, SiC and diamond, and their differences were worse than predicting none (1.04 against 0.54 J/m²). The dipole is unchecked. Where two metals' barriers were calculated to differ by 0.65 eV or more, the measured difference was typically a third of that, so a ranking of metals is the calculation's, and may not hold in real contacts. The 25 electron barriers that were calculated at 0.6 eV or less, with 1.5 eV or more for holes, were 0.5 eV too low on average. About a fifth of the library was added after this comparison: most of its magnets, ordered alloys and semimetals, every crystal of over 24 atoms, and those with Pr, Nd or a noble gas. Eleven electron barriers with those metals, seven of them Cr's, were then 0.77 eV off, or 0.43 without Cr on BN, which was 2.2 eV too low. Three more were stopped unfinished.", "properties": {"electron barrier": {"bar": "missed, with an error in a change of substrate of 0.63 eV, against a bar of 0.40 and 1.31 for predicting no change", "least_change_taken_as_resolved": "0.65 eV"}, "hole barrier": {"bar": "missed, with an error in a change of substrate of 0.80 eV, against a bar of 0.40 and 1.71 for predicting no change", "least_change_taken_as_resolved": "0.8 eV"}}, "failed": {"a barrier's change between two metals on one substrate": "an error of 0.44 eV, against a bar of 0.40 and 0.38 for predicting no change", "work of separation": "an error in a change of 1.04 J/m², against a bar of 0.45 and 0.54 for predicting no change"}}, "known_limit": "Against measurements of liquid metals on crystals with a gap, this method's works of separation did worse than predicting no change. They are those of ideal, clean faces, and can be many times the measured ones, above all on diamond, SiC and nitrides.", "warnings": ["The 4f electrons of Pr are held in the core, as for a trivalent atom, by pslibrary's PAW files with an added f projector that was set by agreement with VASP.", "In real PrOCl, 4f levels can lie inside this gap, which may then be narrower by over 1 eV, with a higher valence edge, and neither code has them.", "Nothing tests how far the two crystals would react in time, or whether this interface could be grown. Other faces, endings or oxygen contents can give very different values."], "substrate": {"formula": "PrOCl", "space_group": "P4/nmm", "lattice_lengths_A": [4.068, 4.068, 6.804], "face": "(001)", "cells_in_the_ending": 1, "outer_planes_before_relaxing": "Cl, Pr at 1.3 Å, O₂ at 2.5 Å", "on_the_relaxed_bare_face": "each element's outermost atom lies at a depth of 0.0 Å for Cl, 1.4 Å for Pr and 2.6 Å for O", "hse06_gap_eV": 5.89, "r2scan_rvv10_gap_without_spin_orbit_coupling_eV": 4.99, "spin_orbit_coupling_included": true, "bare_ionisation_energy_eV": 7.98, "bare_electron_affinity_eV": 2.09}, "film": {"formula": "Ni", "space_group": "Fm-3m", "lattice_lengths_A": [3.469, 3.469, 3.469], "face": "(100)", "cells_in_the_ending": 1, "outer_planes_before_relaxing": "Ni, Ni at 1.7 Å", "note": "The lattice lengths are the unstrained crystal's, and the bare levels the strained film's.", "bare_work_function_eV": 4.93}, "fit": "5 cells of Ni(100) on 2 of PrOCl(001), with [031] along [110], in 33.1 Å² and 71 atoms; the film is strained by +4.9% and +4.9% in the plane and −5.4% along its normal", "values": {"electron_barrier_eV": 2.12, "hole_barrier_eV": 3.78, "work_of_separation_J_per_m2": 0.89, "shortest_distance_across_A": 2.35, "interface_dipole_eV": 0.72}, "standard_errors": {}, "definitions": {"electron_barrier_eV": "The substrate's conduction edge less the Fermi level.", "hole_barrier_eV": "The Fermi level less the substrate's valence edge.", "work_of_separation_J_per_m2": "The energy to part the interface into two relaxed slabs, with the film still strained.", "shortest_distance_across_A": "The shortest distance between an atom of the substrate and one of the film.", "interface_dipole_eV": "How far joining raises the film's levels against the substrate's, from where a common vacuum level puts them."}, "search": ["the learned potential PET-MAD, with D3's dispersion, relaxed 32 placings, and has a work of separation of 1.01 J/m² for this one", "PrOCl ends, before relaxing and in one cell of its face, in Cl, Pr at 1.3 Å, O₂ at 2.5 Å", "the potential has no spin, and was given La in place of Pr", "in the search, ferromagnetic Ni kept its bulk's structure throughout"], "other_endings": [], "bonding": "shortest distance across 2.35 Å (Ni–Cl, the film's atom first); contacts within 1.17 times their covalent radii and 0.7 Å of both atoms' shortest: Ni–Cl 12.1 per nm² at 2.35 Å, Ni–Pr 3.0 per nm² at 3.30 Å", "structure": {"cell_A": [[4.068, 4.068, 0.0], [-4.068, 4.068, 0.0], [0.0, 0.0, 44.8]], "symbols": "Cl Pr O O Pr Cl Cl Pr O O Pr Cl Cl Pr O O Pr Cl Cl Pr O O Pr Cl Cl Pr O O Pr Cl Cl Pr O O Pr Cl Ni Ni Ni Ni Ni Ni Ni Ni Ni Ni Ni Ni Ni Ni Ni Ni Ni Ni Ni Ni Ni Ni Ni Ni Ni Ni Ni Ni Ni Ni Ni Ni Ni Ni Ni", "substrate_atoms": 36, "positions_from_the_learned_potential_A": [[-2.03, 4.07, 7.12], [0.0, 2.03, 8.55], [-4.06, 4.07, 9.78], [-2.03, 6.1, 9.78], [-2.03, 4.07, 11.0], [0.0, 2.03, 12.37], [-2.03, 4.07, 14.12], [0.0, 2.03, 15.45], [0.0, 0.0, 16.65], [2.03, 2.03, 16.65], [-2.03, 4.07, 17.85], [0.0, 2.03, 19.18], [-2.03, 4.07, 20.92], [0.0, 2.03, 22.28], [-4.06, 4.06, 23.52], [-2.03, 6.1, 23.52], [-2.03, 4.07, 24.74], [0.0, 2.03, 25.98], [2.03, 4.07, 7.12], [0.0, 6.1, 8.55], [0.01, 4.07, 9.78], [-2.03, 2.03, 9.78], [2.04, 4.07, 11.0], [0.0, 6.1, 12.37], [2.03, 4.07, 14.12], [0.0, 6.1, 15.45], [0.0, 4.07, 16.65], [2.03, 6.1, 16.65], [2.03, 4.07, 17.85], [0.0, 6.1, 19.18], [2.03, 4.07, 20.92], [0.0, 6.1, 22.28], [0.0, 4.07, 23.52], [-2.02, 2.04, 23.52], [2.04, 4.07, 24.75], [0.0, 6.1, 25.98], [-1.22, 2.44, 37.68], [-0.41, 0.82, 36.03], [-1.22, 2.44, 34.39], [-0.41, 0.82, 32.75], [-1.22, 2.44, 31.11], [-0.41, 0.82, 29.47], [-1.22, 2.44, 27.83], [1.22, 1.63, 37.68], [-2.04, 4.07, 36.03], [1.22, 1.63, 34.39], [-2.04, 4.07, 32.75], [1.22, 1.63, 31.11], [-2.04, 4.07, 29.47], [1.22, 1.63, 27.83], [2.03, 4.07, 37.68], [-1.22, 6.51, 36.03], [2.03, 4.07, 34.39], [-1.22, 6.51, 32.75], [2.03, 4.07, 31.11], [-1.22, 6.51, 29.47], [2.03, 4.07, 27.83], [0.4, 7.32, 37.68], [1.22, 5.7, 36.03], [0.4, 7.32, 34.39], [1.22, 5.7, 32.75], [0.4, 7.32, 31.11], [1.22, 5.7, 29.47], [0.4, 7.32, 27.83], [-0.41, 4.88, 37.68], [0.4, 3.26, 36.03], [-0.41, 4.88, 34.39], [0.4, 3.26, 32.75], [-0.41, 4.88, 31.11], [0.4, 3.26, 29.47], [-0.41, 4.88, 27.83]], "relaxed_positions_A": [[-2.03, 4.07, 7.12], [0.0, 2.03, 8.55], [-4.06, 4.07, 9.78], [-2.03, 6.1, 9.78], [-2.03, 4.07, 11.0], [0.0, 2.03, 12.37], [-2.03, 4.07, 14.12], [0.0, 2.03, 15.45], [0.0, 0.0, 16.65], [2.03, 2.03, 16.65], [-2.03, 4.07, 17.85], [0.0, 2.03, 19.18], [-2.03, 4.07, 20.92], [0.0, 2.03, 22.26], [-4.07, 4.06, 23.47], [-2.04, 6.1, 23.47], [-2.03, 4.07, 24.67], [0.0, 2.03, 25.92], [2.03, 4.07, 7.12], [0.0, 6.1, 8.55], [0.01, 4.07, 9.78], [-2.03, 2.03, 9.78], [2.04, 4.07, 11.0], [0.0, 6.1, 12.37], [2.03, 4.07, 14.12], [0.0, 6.1, 15.45], [0.0, 4.07, 16.65], [2.03, 6.1, 16.65], [2.03, 4.07, 17.85], [0.0, 6.1, 19.18], [2.03, 4.07, 20.92], [0.0, 6.1, 22.26], [0.0, 4.07, 23.47], [-2.03, 2.03, 23.47], [2.04, 4.07, 24.68], [0.0, 6.1, 25.92], [-1.22, 2.44, 37.65], [-0.41, 0.82, 36.01], [-1.22, 2.44, 34.37], [-0.41, 0.82, 32.73], [-1.21, 2.45, 31.11], [-0.39, 0.81, 29.47], [-1.28, 2.46, 27.85], [1.22, 1.63, 37.65], [-2.04, 4.07, 36.01], [1.22, 1.63, 34.37], [-2.04, 4.07, 32.73], [1.21, 1.62, 31.11], [-2.04, 4.07, 29.46], [1.27, 1.62, 27.85], [2.03, 4.07, 37.65], [-1.22, 6.51, 36.01], [2.03, 4.07, 34.37], [-1.22, 6.51, 32.73], [2.03, 4.07, 31.1], [-1.23, 6.5, 29.47], [2.03, 4.07, 27.98], [0.4, 7.33, 37.65], [1.22, 5.7, 36.01], [0.4, 7.33, 34.37], [1.22, 5.7, 32.73], [0.41, 7.32, 31.11], [1.22, 5.71, 29.47], [0.42, 7.38, 27.85], [-0.41, 4.88, 37.65], [0.4, 3.26, 36.01], [-0.41, 4.88, 34.37], [0.4, 3.26, 32.73], [-0.42, 4.89, 31.11], [0.39, 3.26, 29.47], [-0.42, 4.83, 27.85]], "largest_force_eV_per_A": 0.027}, "run_times": ["structure search with the learned potential PET-MAD and D3 (71 atoms): 103 s on 16 vCPUs (AMD EPYC).", "r²SCAN+rVV10 potentials and edges of a bulk crystal in our DFT code (6 atoms): 6 s on 16 vCPUs (AMD EPYC).", "HSE06 band edges of a bulk crystal in our DFT code (6 atoms): 62 s on 16 vCPUs (AMD EPYC).", "r²SCAN+rVV10 relaxation of a slab in our DFT code, 3 runs (35 to 71 atoms): 71 to 629 s each on 16 vCPUs (AMD EPYC).", "r²SCAN+rVV10 single point of a slab in our DFT code, 3 runs (35 to 71 atoms): 49 to 393 s each on 16 vCPUs (AMD EPYC, Intel Xeon)."]}